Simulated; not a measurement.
{"material": "amorphous Ge₃₆Si₇Sb₅Se₄₃.₂Te₈.₈", "family": "chalcogenide glasses", "design": {"Ge": 36, "As": 0, "Sb": 5, "Si": 7, "Ga": 0, "chalcogens": {"Se": 83, "Te": 17}}, "nominal_atomic_percent": {"Ge": 36, "Si": 7, "Sb": 5, "Se": 43.16, "Te": 8.84}, "method": "One small cell of this glass, which a learned potential quenched from the melt. r²SCAN-D3 in the DFT code relaxed the atoms without spin, in a cell whose volume the potential had set, and HSE06 was run on the result. A gap lies between a cell's highest filled and lowest empty levels at Γ. The gap without tail states leaves about four orbitals per hundred atoms out of each band. The formation energy is from the elements' crystals, with no correction. The quench is many orders of magnitude faster than any real melt's, and the glass has no hydrogen or pores, so a deposited film may be denser or lighter. This composition may crystallise or unmix when it is really melted. In tests r²SCAN-D3 lowered the potential's resting cells by 20 to 75 meV/atom, so the potential's structures are approximate.", "check_against_measurements": "None of these values has been checked against measurements.", "atoms_in_the_cell": {"Ge": 28, "Sb": 4, "Se": 34, "Si": 5, "Te": 7}, "shows_crystalline_order": false, "formation_energy_ev_per_atom": -0.136, "r2scan_gap_ev": 0.873, "r2scan_gap_without_tail_states_ev": 1.352, "hse06_gap_ev": 1.207, "hse06_gap_without_tail_states_ev": 1.738, "relaxation": {"converged": true, "steps": 15, "energy_change_ev": -3.218, "largest_force_left_ev_per_angstrom": 0.042}, "structure_from_the_learned_potential": {"cubic_cell_side_angstrom": 13.112, "positions_angstrom": {"Ge": [[7.679, 11.413, 10.91], [1.413, 3.611, 3.659], [11.999, 3.706, 6.704], [4.282, 8.78, 10.617], [3.703, 11.172, 8.103], [9.831, 1.313, 0.249], [3.434, 4.384, 8.747], [0.422, 6.988, 2.233], [7.532, 4.519, 6.849], [6.697, 9.472, 7.728], [0.492, 1.762, 10.034], [11.995, 8.997, 2.613], [3.024, 6.622, 2.044], [6.715, 3.028, 10.289], [6.813, 10.817, 0.018], [8.029, 7.792, 6.422], [12.193, 13.033, 7.519], [10.78, 4.329, 3.191], [11.602, 6.236, 7.491], [7.285, 6.363, 0.049], [11.66, 12.345, 4.223], [6.742, 0.016, 9.389], [3.181, 1.77, 0.593], [0.932, 9.652, 8.328], [7.971, 3.137, 12.468], [10.47, 7.573, 1.162], [1.023, 2.64, 5.96], [4.863, 3.122, 4.2]], "Sb": [[2.964, 1.939, 7.732], [3.427, 10.242, 1.996], [5.258, 8.634, 0.29], [7.253, 3.631, 3.125]], "Se": [[12.916, 10.177, 4.817], [2.98, 8.381, 3.713], [9.866, 8.57, 12.184], [3.659, 1.223, 3.166], [5.297, 11.047, 3.619], [11.547, 2.04, 8.523], [4.235, 11.215, 10.523], [5.467, 12.814, 0.338], [3.367, 5.014, 4.162], [11.608, 1.992, 2.412], [9.952, 12.168, 11.492], [1.491, 3.725, 0.958], [7.785, 9.283, 9.834], [6.583, 6.256, 5.348], [8.985, 5.184, 11.808], [2.495, 4.643, 10.954], [8.277, 1.807, 8.952], [4.414, 8.709, 7.891], [8.612, 10.9, 1.629], [5.225, 2.375, 6.419], [9.143, 6.284, 7.982], [0.478, 0.276, 5.578], [10.216, 12.021, 6.458], [10.153, 3.137, 5.324], [8.472, 6.753, 2.145], [12.336, 10.712, 0.907], [1.276, 0.175, 0.496], [11.523, 8.986, 8.189], [2.008, 6.025, 7.671], [9.675, 8.598, 4.851], [12.095, 5.935, 0.558], [11.74, 2.293, 11.993], [12.931, 5.519, 4.143], [4.945, 1.399, 10.305]], "Si": [[5.536, 13.041, 2.597], [13.099, 2.006, 0.684], [11.055, 9.857, 6.143], [1.285, 6.203, 9.824], [10.223, 10.596, 0.038]], "Te": [[11.972, 5.717, 10.065], [6.242, 12.005, 7.036], [7.768, 0.862, 3.291], [5.92, 5.305, 9.101], [5.778, 4.094, 0.721], [0.231, 12.036, 9.599], [1.482, 8.515, 10.859]]}}, "structure_relaxed_by_dft": {"cubic_cell_side_angstrom": 13.112, "positions_angstrom": {"Ge": [[7.254, 11.219, 10.857], [1.132, 3.724, 3.436], [11.917, 3.612, 6.759], [4.221, 8.432, 10.886], [3.672, 10.665, 7.925], [9.422, 0.778, 0.086], [3.492, 4.806, 8.543], [0.312, 7.004, 2.201], [7.77, 4.357, 6.843], [6.773, 9.317, 7.643], [0.071, 2.741, 10.382], [11.87, 9.14, 2.589], [2.933, 6.713, 2.158], [6.494, 2.825, 10.194], [6.49, 10.826, 0.076], [8.362, 7.688, 6.565], [12.552, 13.041, 7.799], [10.743, 4.175, 3.044], [11.845, 6.023, 7.542], [7.349, 6.451, 12.746], [12.245, 11.808, 4.49], [6.671, 12.964, 9.203], [3.053, 1.949, 13.104], [1.039, 9.83, 8.965], [7.747, 2.901, 12.341], [10.429, 7.587, 1.163], [0.905, 2.787, 5.758], [4.743, 3.42, 4.06]], "Sb": [[2.822, 2.414, 7.584], [3.296, 10.354, 2.053], [4.997, 8.634, 0.454], [7.242, 4.013, 3.077]], "Se": [[0.366, 9.976, 5.751], [3.087, 8.52, 3.808], [9.963, 8.435, 12.041], [3.627, 1.647, 2.726], [5.297, 11.357, 3.459], [11.502, 1.963, 8.531], [4.182, 10.852, 10.354], [5.493, 13.044, 0.166], [3.147, 5.194, 4.302], [11.97, 1.905, 2.668], [9.64, 12.1, 11.249], [1.287, 3.694, 0.256], [7.684, 9.135, 9.824], [6.963, 6.233, 5.338], [9.042, 4.803, 11.791], [2.915, 4.896, 10.879], [8.199, 1.65, 8.944], [4.64, 8.433, 7.35], [8.492, 10.965, 1.419], [5.015, 2.317, 6.186], [9.312, 6.093, 8.133], [0.838, 0.322, 5.85], [10.633, 11.94, 6.65], [10.089, 3.113, 5.325], [8.29, 6.885, 1.923], [12.089, 10.856, 0.744], [1.342, 0.195, 0.284], [11.676, 9.094, 8.876], [1.881, 6.485, 7.854], [10.103, 8.626, 5.236], [11.967, 5.808, 0.646], [11.411, 2.146, 12.16], [12.646, 5.579, 4.172], [4.78, 1.117, 9.915]], "Si": [[5.49, 0.248, 2.425], [13.032, 1.929, 0.65], [11.474, 9.742, 6.739], [1.334, 6.321, 10.092], [10.069, 10.521, 12.924]], "Te": [[12.126, 5.342, 10.226], [6.418, 11.816, 6.882], [7.662, 1.19, 3.277], [6.078, 5.248, 9.033], [5.826, 4.211, 0.607], [0.519, 12.288, 9.979], [1.435, 8.481, 11.404]]}}, "run_times": ["a learned potential's quench at 0.5 K/ps in LAMMPS, 4 melts to a run, 4 runs (399 to 401 atoms): 4,878 to 7,381 s each on 4 vCPUs (AMD EPYC, Intel Xeon).", "a learned potential's quench of 6 small cells in LAMMPS (81 atoms): 300 s on 4 vCPUs (AMD EPYC).", "r²SCAN-D3 relaxation, 6 runs (78 to 81 atoms): 165 to 368 s each on 16 vCPUs (AMD EPYC, Intel Xeon).", "r²SCAN-D3 single point, 6 runs (78 to 81 atoms): 8 to 49 s each on 16 vCPUs (AMD EPYC, Intel Xeon).", "HSE06 single point, 6 runs (78 to 81 atoms): 28 to 46 s each on 16 vCPUs (AMD EPYC, Intel Xeon)."]}